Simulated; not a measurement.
{"material": "P31c Si₃N₄(10-10) on Fd-3m MgAl₂O₄(110)", "family": "junctions of semiconductors and insulators", "design": {"substrate": "MgAl2O4", "film": "Si3N4 P31c", "fit": 1}, "method": "One abrupt interface between two stoichiometric slabs in vacuum, at 0 K, with the film strained to the substrate. Indices are on the axes of each space group's standard setting. Each crystal was relaxed beforehand in r²SCAN+rVV10 in VASP. The learned potential PET-MAD ranked its faces and endings, and with D3 chose the arrangement, and but for magnetic metals and some other magnets set the film's thinning and inner displacements and each slab's far face, which DFT holds as they are. r²SCAN+rVV10 in our DFT code (PAW, 480 eV, dipole correction) relaxed up to 6 Å on each side of the interface, and the same atoms of each slab alone, for up to three pairs of endings. The values are those of the pair with the highest work of separation less the cost of its two cuts, which is the potential's less what the bare slabs gain in DFT. Band edges are those of the unstrained bulk crystals in HSE06, plus any spin–orbit shift from r²SCAN in VASP, lined up by the atoms' potentials in each slab's middle, and followed to the interface along any field there.", "check_against_measurements": {"summary": "The valence offsets were compared with published measurements on 103 pairs, whatever face was measured, and the conduction offsets on 40, many of them derived from measured gaps. They were 0.91 and 0.93 eV off (root mean square). Half of the valence offsets were within 0.38 eV, but 19 missed by over 1 eV, and the worst by 3.9 eV. Sorted afterwards, those with a face that is said to be made neutral by a partly filled plane, or with a warning of a field, did no better than predicting no change, and those with a gap of over 6 eV were about 1.2 eV off. The work and the dipole are unchecked. About a fifth of the library was added after this comparison: most of its magnets, ordered alloys and semimetals, every crystal of over 24 atoms, and those with Pr, Nd or a noble gas.", "properties": {"valence offset": {"bar": "missed, with a mean error in a change of 0.92 eV, against a bar of 0.35 and 1.76 for predicting no change", "least_change_taken_as_resolved": "0.95 eV"}, "conduction offset": {"bar": "missed, with a mean error in a change of 0.70 eV, against a bar of 0.35 and 1.42 for predicting no change", "least_change_taken_as_resolved": "0.95 eV"}}}, "known_limit": "Our DFT code often warns that a k-mesh, which is shifted off Γ, lacks the crystal's symmetry. For 107 bulk crystals with that warning, the HSE06 gaps were within 0.1 eV of VASP's. Its effect on the slabs is untested.", "warnings": ["Only those faces of Si₃N₄ that have small cells were tried, so it may have one of lower energy.", "Nothing tests how far the two crystals would react in time, or whether this interface could be grown. Other faces, endings or oxygen contents can give very different values."], "caution": "Some of these results are doubtful; see the notes after them.", "substrate": {"formula": "MgAl2O4", "space_group": "Fd-3m", "lattice_lengths_A": [8.062, 8.062, 8.062], "face": "(110)", "cells_in_the_ending": 1, "outer_planes_before_relaxing": "AlO, O at 0.3 Å, Mg₂Al₂O₄ at 1.6 Å, Al₂O₂ at 2.9 Å (the cut goes through a plane of Al₂O₂, and leaves it partly filled, with AlO)", "on_the_relaxed_bare_face": "each element's outermost atom lies at a depth of 0.0 Å for O, 0.3 Å for Al and 1.2 Å for Mg", "hse06_gap_eV": 7.27, "r2scan_rvv10_gap_without_spin_orbit_coupling_eV": 6.22, "spin_orbit_coupling_included": false, "bare_ionisation_energy_eV": 8.0, "bare_electron_affinity_eV": 0.73}, "film": {"formula": "Si3N4", "space_group": "P31c", "lattice_lengths_A": [7.744, 7.744, 5.614], "face": "(10-10)", "cells_in_the_ending": 1, "outer_planes_before_relaxing": "N₂, Si₂N at 0.5 Å, Si at 1.1 Å, Si at 1.7 Å (the cut goes through a plane of N₄, and leaves it partly filled, with N₂)", "on_the_relaxed_bare_face": "each element's outermost atom lies at a depth of 0.0 Å for N and 0.7 Å for Si", "note": "The lattice lengths are the unstrained crystal's, and the bare levels the strained film's.", "hse06_gap_eV": 6.14, "r2scan_rvv10_gap_without_spin_orbit_coupling_eV": 5.31, "spin_orbit_coupling_included": false, "bare_ionisation_energy_eV": 8.55, "bare_electron_affinity_eV": 2.41}, "fit": "1 cell of Si₃N₄(10-10) on 1 of MgAl₂O₄(110), with [0001] along [1-10], in 46.0 Å² and 182 atoms; the film is strained by +4.1% and +1.6% in the plane and −1.8% along its normal", "values": {"valence_offset_eV": 1.91, "conduction_offset_eV": 0.78, "work_of_separation_J_per_m2": 3.03, "shortest_distance_across_A": 1.64, "interface_dipole_eV": 2.46, "alignment": "staggered (type II), with the lower conduction edge in MgAl₂O₄ and the higher valence edge in Si₃N₄"}, "standard_errors": {}, "definitions": {"valence_offset_eV": "The film's valence edge less the substrate's.", "conduction_offset_eV": "The film's conduction edge less the substrate's.", "work_of_separation_J_per_m2": "The energy to part the interface into two relaxed slabs, with the film still strained.", "shortest_distance_across_A": "The shortest distance between an atom of the substrate and one of the film.", "interface_dipole_eV": "How far joining raises the film's levels against the substrate's, from where a common vacuum level puts them."}, "search": ["the learned potential PET-MAD, with D3's dispersion, relaxed 32 placings of 2 pairs of endings, and has a work of separation of 3.08 J/m² for this one", "MgAl₂O₄ ends, before relaxing and in one cell of its face, in AlO, O at 0.3 Å, Mg₂Al₂O₄ at 1.6 Å, Al₂O₂ at 2.9 Å (the cut goes through a plane of Al₂O₂, and leaves it partly filled, with AlO)", "Si₃N₄ ends, before relaxing and in one cell of its face, in N₂, Si₂N at 0.5 Å, Si at 1.1 Å, Si at 1.7 Å (the cut goes through a plane of N₄, and leaves it partly filled, with N₂)"], "other_endings": ["in the same DFT with Si₃N₄ ending in Si, SiN at 0.7 Å, N₄ at 1.2 Å, Si at 1.7 Å (the cut goes through a plane of Si₂, and leaves it partly filled, with Si), which ranks 0.38 J/m² behind: valence offset +3.30 eV, conduction offset +2.17 eV, dipole +2.15 eV and work of separation 2.09 J/m², with a bare ionisation energy of 6.85 eV for Si₃N₄ and Si–O nearest across (its joined cell's furthest atom, of O, moved 1.15 Å; less sure, for states deep in a bare slab's gap)"], "bonding": "shortest distance across 1.64 Å (Si–O, the film's atom first); contacts within 1.17 times their covalent radii and 0.7 Å of both atoms' shortest: Si–O 6.5 per nm² at 1.64–1.73 Å, N–Al 4.4 per nm² at 1.81–1.88 Å, N–Mg 2.2 per nm² at 2.21 Å", "structure": {"cell_A": [[5.7, 0.0, 0.0], [0.0, 8.062, 0.0], [0.0, 0.0, 53.76]], "symbols": "O Al O Mg Mg Al Al O O O O O O Al Al O O Mg Mg Al Al O O O O O O Al Al O O Mg Mg Al Al O O O O O O Al Al O O Mg Mg Al Al O O O O O O Al Al O O Mg Mg Al Al O O O O O O Al Al O O Mg Mg Al Al O O O O O O Al Al O O Mg Mg Al Al O O O O O Al O N N N Si Si Si Si N N N N N Si Si Si Si N N N N N Si Si Si Si N N N N N N Si Si Si Si N N N N N Si Si Si Si N N N N N Si Si Si Si N N N N N N Si Si Si Si N N N N N Si Si Si Si N N N N N Si Si Si Si N N N", "substrate_atoms": 98, "positions_from_the_learned_potential_A": [[3.7, 4.55, 6.7], [3.01, 3.0, 7.03], [2.93, 1.2, 6.9], [2.95, 5.98, 7.9], [5.48, 4.13, 7.95], [1.57, 0.89, 8.18], [4.17, 0.88, 8.32], [4.21, 2.74, 8.36], [4.38, 7.2, 8.21], [1.48, 2.97, 7.96], [1.4, 7.17, 8.1], [2.78, 1.15, 9.52], [0.07, 0.91, 9.24], [0.06, 6.99, 9.39], [2.87, 3.04, 9.66], [2.86, 4.9, 9.64], [0.0, 5.12, 9.62], [0.01, 1.99, 10.9], [2.85, 7.97, 11.0], [4.29, 5.06, 10.94], [1.42, 5.05, 10.92], [1.26, 6.92, 10.93], [1.56, 3.14, 10.96], [4.46, 6.94, 10.95], [4.14, 3.13, 11.01], [5.7, 5.15, 12.21], [2.85, 4.93, 12.21], [2.85, 3.02, 12.37], [5.7, 7.05, 12.37], [0.0, 0.9, 12.52], [2.85, 1.12, 12.52], [2.85, 6.05, 13.79], [5.7, 4.03, 13.79], [1.43, 1.01, 13.79], [4.28, 1.01, 13.79], [4.12, 2.91, 13.79], [4.43, 7.16, 13.79], [1.58, 2.91, 13.79], [1.27, 7.16, 13.79], [2.85, 1.12, 15.06], [5.7, 0.9, 15.06], [0.0, 7.05, 15.22], [2.85, 3.02, 15.22], [2.85, 4.93, 15.37], [5.7, 5.15, 15.37], [5.7, 2.02, 16.64], [2.85, 0.0, 16.64], [4.28, 5.04, 16.64], [1.43, 5.04, 16.64], [1.27, 6.95, 16.64], [1.58, 3.13, 16.64], [4.43, 6.95, 16.64], [4.12, 3.13, 16.64], [0.0, 5.15, 17.91], [2.85, 4.93, 17.91], [2.85, 3.02, 18.07], [0.0, 7.05, 18.07], [5.7, 0.9, 18.22], [2.85, 1.12, 18.22], [2.85, 6.05, 19.49], [0.0, 4.03, 19.49], [1.43, 1.01, 19.49], [4.28, 1.01, 19.49], [4.12, 2.91, 19.49], [4.43, 7.16, 19.49], [1.58, 2.91, 19.49], [1.27, 7.16, 19.49], [2.85, 1.12, 20.76], [0.0, 0.9, 20.76], [0.0, 7.05, 20.92], [2.85, 3.02, 20.92], [2.85, 4.93, 21.07], [0.0, 5.15, 21.07], [5.7, 1.94, 22.49], [2.85, 8.03, 22.4], [4.26, 5.09, 22.32], [1.41, 5.04, 22.3], [1.22, 6.96, 22.38], [1.56, 3.11, 22.35], [4.47, 6.95, 22.3], [4.18, 3.17, 22.31], [0.01, 4.98, 23.67], [2.79, 5.04, 23.5], [2.9, 3.09, 23.6], [0.1, 6.78, 23.91], [5.66, 1.59, 24.78], [2.98, 1.31, 23.83], [2.84, 5.95, 25.32], [5.37, 3.79, 25.3], [1.15, 0.65, 26.12], [4.06, 0.73, 25.08], [3.38, 3.52, 25.22], [4.36, 7.11, 24.86], [1.36, 2.62, 27.01], [1.38, 7.26, 25.07], [3.03, 0.62, 26.6], [2.95, 3.39, 26.9], [2.91, 5.13, 27.24], [3.17, 1.01, 46.92], [1.81, 6.49, 47.06], [2.95, 3.84, 46.64], [1.94, 5.03, 46.33], [2.72, 7.64, 46.37], [3.06, 2.35, 45.97], [0.18, 1.42, 44.8], [1.6, 2.27, 44.76], [4.44, 2.3, 44.81], [1.09, 5.08, 44.79], [2.84, 7.35, 44.62], [0.02, 7.86, 44.35], [1.32, 6.66, 44.11], [1.35, 3.7, 43.75], [4.11, 7.72, 43.53], [4.15, 2.72, 43.15], [2.88, 3.89, 42.9], [0.02, 3.36, 42.63], [3.89, 1.08, 42.53], [1.52, 6.29, 42.43], [4.36, 6.42, 42.39], [2.98, 5.41, 42.02], [0.13, 6.45, 41.43], [0.12, 3.4, 40.89], [4.21, 0.84, 40.84], [0.05, 8.05, 40.64], [4.38, 2.54, 40.35], [2.99, 5.07, 40.33], [0.14, 5.07, 40.34], [1.53, 2.54, 40.32], [2.91, 8.05, 40.03], [1.36, 0.84, 39.83], [2.97, 3.4, 39.78], [2.98, 6.46, 39.25], [0.14, 5.41, 38.64], [1.52, 6.41, 38.27], [4.38, 6.32, 38.25], [1.04, 1.08, 38.14], [2.87, 3.35, 38.04], [0.04, 3.89, 37.76], [1.32, 2.7, 37.51], [1.32, 7.73, 37.14], [4.18, 3.7, 36.95], [4.17, 6.73, 36.57], [2.89, 7.92, 36.32], [0.01, 7.38, 36.04], [3.89, 5.11, 35.94], [1.54, 2.29, 35.83], [4.37, 2.38, 35.8], [2.99, 1.38, 35.44], [0.13, 2.42, 34.84], [0.12, 7.44, 34.3], [4.21, 4.87, 34.26], [0.05, 4.02, 34.06], [4.38, 6.57, 33.76], [2.99, 1.04, 33.74], [0.14, 1.04, 33.75], [1.53, 6.57, 33.73], [2.91, 4.02, 33.45], [1.36, 4.87, 33.24], [2.97, 7.43, 33.19], [2.99, 2.42, 32.68], [0.14, 1.38, 32.05], [1.54, 2.38, 31.72], [4.39, 2.3, 31.68], [1.05, 5.12, 31.56], [2.84, 7.36, 31.45], [0.02, 7.92, 31.16], [1.29, 6.73, 30.88], [1.35, 3.71, 30.6], [4.16, 7.71, 30.36], [4.17, 2.69, 30.0], [2.87, 3.89, 29.69], [0.06, 3.3, 29.54], [3.82, 1.07, 29.4], [1.47, 6.34, 29.19], [4.33, 6.42, 29.19], [2.94, 5.48, 28.84], [0.05, 6.4, 28.09], [0.14, 3.47, 27.84], [4.27, 0.92, 27.76], [5.63, 8.02, 27.38], [4.49, 2.57, 27.37], [0.09, 4.99, 27.1]], "relaxed_positions_A": [[3.7, 4.55, 6.7], [3.01, 3.0, 7.03], [2.93, 1.2, 6.9], [2.95, 5.98, 7.9], [5.48, 4.13, 7.95], [1.57, 0.89, 8.18], [4.17, 0.88, 8.32], [4.21, 2.74, 8.36], [4.38, 7.2, 8.21], [1.48, 2.97, 7.96], [1.4, 7.17, 8.1], [2.78, 1.15, 9.52], [0.07, 0.91, 9.24], [0.06, 6.99, 9.39], [2.87, 3.04, 9.66], [2.86, 4.9, 9.64], [0.0, 5.12, 9.62], [0.01, 1.99, 10.9], [2.85, 7.97, 11.0], [4.29, 5.06, 10.94], [1.42, 5.05, 10.92], [1.26, 6.92, 10.93], [1.56, 3.14, 10.96], [4.46, 6.94, 10.95], [4.14, 3.13, 11.01], [5.7, 5.15, 12.21], [2.85, 4.93, 12.21], [2.85, 3.02, 12.37], [5.7, 7.05, 12.37], [0.0, 0.9, 12.52], [2.85, 1.12, 12.52], [2.85, 6.05, 13.79], [5.7, 4.03, 13.79], [1.43, 1.01, 13.79], [4.28, 1.01, 13.79], [4.12, 2.91, 13.79], [4.43, 7.16, 13.79], [1.58, 2.91, 13.79], [1.27, 7.16, 13.79], [2.85, 1.12, 15.06], [5.7, 0.9, 15.06], [0.0, 7.05, 15.22], [2.85, 3.02, 15.22], [2.85, 4.93, 15.37], [5.7, 5.15, 15.37], [5.7, 2.02, 16.64], [2.85, 0.0, 16.64], [4.28, 5.04, 16.64], [1.43, 5.04, 16.64], [1.27, 6.95, 16.64], [1.58, 3.13, 16.64], [4.43, 6.95, 16.64], [4.12, 3.13, 16.64], [0.0, 5.15, 17.91], [2.85, 4.93, 17.91], [2.85, 3.02, 18.07], [0.0, 7.05, 18.07], [5.7, 0.9, 18.22], [2.85, 1.12, 18.22], [2.85, 6.05, 19.49], [0.0, 4.03, 19.49], [1.43, 1.01, 19.49], [4.28, 1.01, 19.49], [4.12, 2.91, 19.49], [4.43, 7.16, 19.49], [1.58, 2.91, 19.49], [1.27, 7.16, 19.49], [2.85, 1.12, 20.76], [0.0, 0.9, 20.76], [0.0, 7.05, 20.92], [2.85, 3.02, 20.92], [2.85, 4.93, 21.07], [0.0, 5.15, 21.07], [5.7, 1.94, 22.51], [2.85, 8.03, 22.41], [4.26, 5.09, 22.32], [1.41, 5.04, 22.31], [1.22, 6.96, 22.37], [1.56, 3.11, 22.35], [4.46, 6.95, 22.3], [4.18, 3.17, 22.31], [0.01, 4.98, 23.67], [2.79, 5.04, 23.5], [2.9, 3.1, 23.6], [0.11, 6.78, 23.91], [5.67, 1.58, 24.78], [2.99, 1.31, 23.82], [2.85, 5.96, 25.33], [5.38, 3.79, 25.31], [1.15, 0.64, 26.13], [4.06, 0.74, 25.08], [3.39, 3.5, 25.23], [4.36, 7.12, 24.86], [1.37, 2.61, 27.03], [1.39, 7.27, 25.06], [3.04, 0.62, 26.61], [2.96, 3.39, 26.9], [2.91, 5.12, 27.25], [3.16, 1.01, 46.94], [1.81, 6.49, 47.09], [2.95, 3.84, 46.67], [1.93, 5.03, 46.36], [2.72, 7.64, 46.4], [3.06, 2.35, 45.99], [0.18, 1.42, 44.82], [1.6, 2.27, 44.78], [4.44, 2.3, 44.83], [1.09, 5.08, 44.82], [2.84, 7.35, 44.65], [0.01, 7.86, 44.37], [1.32, 6.66, 44.14], [1.35, 3.7, 43.78], [4.11, 7.72, 43.55], [4.15, 2.72, 43.17], [2.88, 3.89, 42.93], [0.01, 3.36, 42.66], [3.89, 1.08, 42.56], [1.52, 6.29, 42.45], [4.35, 6.42, 42.42], [2.98, 5.41, 42.04], [0.12, 6.45, 41.45], [0.12, 3.4, 40.91], [4.21, 0.84, 40.87], [0.05, 8.05, 40.67], [4.38, 2.54, 40.38], [2.99, 5.07, 40.35], [0.13, 5.07, 40.36], [1.53, 2.54, 40.34], [2.9, 8.05, 40.06], [1.36, 0.84, 39.85], [2.97, 3.4, 39.8], [2.97, 6.46, 39.27], [0.13, 5.41, 38.66], [1.52, 6.41, 38.3], [4.38, 6.32, 38.28], [1.04, 1.08, 38.17], [2.86, 3.35, 38.07], [0.04, 3.89, 37.78], [1.32, 2.7, 37.54], [1.32, 7.73, 37.16], [4.18, 3.7, 36.97], [4.17, 6.73, 36.6], [2.88, 7.92, 36.35], [0.01, 7.38, 36.06], [3.88, 5.11, 35.97], [1.53, 2.29, 35.86], [4.36, 2.38, 35.83], [2.98, 1.38, 35.47], [0.12, 2.42, 34.86], [0.12, 7.44, 34.33], [4.21, 4.87, 34.28], [0.05, 4.02, 34.08], [4.38, 6.57, 33.79], [2.99, 1.04, 33.77], [0.13, 1.04, 33.78], [1.53, 6.57, 33.75], [2.9, 4.02, 33.47], [1.36, 4.87, 33.27], [2.97, 7.43, 33.22], [2.98, 2.42, 32.7], [0.14, 1.38, 32.08], [1.53, 2.38, 31.73], [4.39, 2.3, 31.7], [1.05, 5.12, 31.58], [2.84, 7.36, 31.48], [0.02, 7.92, 31.18], [1.29, 6.73, 30.9], [1.35, 3.71, 30.61], [4.15, 7.71, 30.38], [4.17, 2.69, 30.02], [2.87, 3.88, 29.7], [0.06, 3.3, 29.55], [3.83, 1.07, 29.42], [1.47, 6.34, 29.21], [4.33, 6.42, 29.2], [2.93, 5.47, 28.86], [0.05, 6.4, 28.11], [0.15, 3.47, 27.86], [4.27, 0.92, 27.78], [5.63, 8.01, 27.39], [4.5, 2.56, 27.37], [0.08, 4.99, 27.12]], "largest_force_eV_per_A": 0.05}, "notes_on_the_results": {"warnings": ["MgAl₂O₄'s bare levels, and so the dipole, are those of its partly filled plane, and may be far from a real surface's. So may the line-up, where the crystals hardly bond.", "Alone, the slab of Si₃N₄ has states deep in its gap, as a face that isn't fully reconstructed does. Its bare levels, the dipole and the work may therefore be far from a real surface's, and so may the line-up where the crystals hardly bond.", "The joined cell has rearranged, moving an atom of O in MgAl₂O₄ by 1.9 Å, and another search could end elsewhere.", "The crystals have begun to react or mix, and the values include that. These atoms have lost at least half of their shortest bonds to their own crystal, and are bonded to the other: 1 O of MgAl₂O₄ (from Al to Si)."]}, "run_times": ["structure search with the learned potential PET-MAD and D3 (182 atoms): 812 s on 16 vCPUs (AMD EPYC).", "r²SCAN+rVV10 potentials and edges of a bulk crystal in our DFT code, 2 runs (14 to 28 atoms): 4 to 8 s each on 16 vCPUs (AMD EPYC).", "HSE06 band edges of a bulk crystal in our DFT code, 2 runs (14 to 28 atoms): 11 to 12 s each on 16 vCPUs (AMD EPYC, Intel Xeon).", "r²SCAN+rVV10 relaxation of a slab in our DFT code, 5 runs (84 to 182 atoms): 69 to 526 s each on 16 vCPUs (AMD EPYC).", "r²SCAN+rVV10 single point of a slab in our DFT code, 5 runs (84 to 182 atoms): 35 to 209 s each on 16 vCPUs (AMD EPYC, Intel Xeon)."]}